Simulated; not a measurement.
{"formula": "Bi2ReO6", "space_group": "Aea2", "property": "Bader charges", "method": {"name": "r²SCAN, with Bader's analysis of the density", "program": "our DFT code", "known_error": "In our tests on over 100 crystals, our DFT code's and VASP's mean charges of an element differed by 0.01 e in the median, and by about 0.3 e at most, in perchlorates, where our DFT code's match a calculation with all the electrons."}, "notes": ["Sites are numbered by element in the order of the structure's list, and are given only where an element's atoms differ by 0.05 e or more.", "A Bader charge is not an oxidation state: in a salt it's usually smaller, and in an alloy it also counts how the atoms share the space.", "Our own script averages the atoms' charges, and gives any maximum of the density on a bond between two like atoms of a non-metal or metalloid to those atoms.", "Electrons between the atoms, as in an electride, count as an atom's unless the density has a maximum there.", "The values leave out spin–orbit coupling.", "The remaining notes are on the crystal's structure and ground state.", "Without a U, r²SCAN can turn an insulating oxide or halide with moments into a metal.", "r²SCAN can give a metal moments that are too large, or that the real one lacks, and can choose the wrong order."], "caution": "The crystal's structure or ground state is in some doubt; see the notes after the results.", "structure": {"cell": {"a": 5.347, "b": 16.715, "c": 5.353}, "sites": [["Bi", "8b", 0.0191, 0.1722, 0], ["Re", "4a", 0, 0, 0.4593], ["O", "8b", 0.0636, 0.1105, 0.434], ["O", "8b", 0.2406, 0.2492, 0.7299], ["O", "8b", 0.2471, 0.4851, 0.2025]], "relaxed_in": "r²SCAN", "starting_structure": "a guess, made by putting other elements into another crystal's structure, and relaxing or resizing it with learned potentials"}, "values": {"mean_charges_e": {"Bi": 2.0, "Re": 2.89, "O": -1.15}, "charges_of_unlike_sites_e": {"O1": -1.14, "O2": -1.23, "O3": -1.08}, "mean_basin_volumes_Å3": {"Bi": 18.1, "Re": 9.3, "O": 12.4}}, "ground_state": {"method": "r²SCAN", "program": "our DFT code", "energy_above_hull_meV_per_atom": 12, "magnetic_order": "ferromagnetic", "kind_of_order_is_decided_in_this_method": false}, "notes_on_the_results": {"notes": ["The remaining notes are on the crystal's structure and ground state.", "The magnetic order is undecided, since the lowest states are too close to rank with confidence."]}, "run_times": {"this_property": ["Our DFT code, r²SCAN single point with Bader charges (18 atoms, 400 k-points, spin-polarised): 1.9 min on 16 vCPUs (Intel Xeon)."]}}